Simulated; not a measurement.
{"formula": "Zr3VSe6", "space_group": "R-3", "property": "magnetic ground state among collinear orders", "method": {"name": "r²SCAN", "program": "dft", "known_error": "On metals of V to Ni other than oxides and halides in our tests, it told rightly whether a magnet has a net moment or is an antiferromagnet in 82 of 96, made strong magnets' net moments 14% too large on average, and gave moments to 13 of 22 that have no magnetic order. Its competing phases and elements may have used any of our builds. Put on one zero, their energies agreed within 0.13 meV per atom in nine of ten, but about one magnetic run in fifty ended in another state."}, "notes": ["The moments are spins alone, and a site's is that within a sphere whose radius is about 0.4 of its atom's shortest bond.", "Plain r²SCAN's moments in the antiferromagnetic metals that we tested were about right where the measured ones are large, but 1 to 2 μB too high where those are about 2 μB or less. Plain r²SCAN also gives moments, small or large, to many metals that have no magnetic order.", "Without a U, r²SCAN can turn an insulating sulfide or selenide with moments into a metal, as r²SCAN did GaV₄S₈ in our tests, though most such metals had no gap in HSE06 either."], "caution": "Some of these results are doubtful; see the notes after them.", "values": {"magnetic_order": "antiferromagnetic", "kind_of_order_is_decided_in_this_method": true, "net_moment_μB_per_formula_unit": 0.0, "site_moments_μB": {"V": [2.25, -2.25]}, "list_of_orders": [{"order": "the ground state's order (spins opposed in none of the V–V pairs at 6.48 Å and all at 7.32 Å)", "energy_meV_per_magnetic_atom": -10.0}, {"order": "spins opposed in 2/3 of the V–V pairs at 6.48 Å and 2/3 at 7.32 Å", "energy_meV_per_magnetic_atom": -3.8}, {"order": "parallel spins", "energy_meV_per_magnetic_atom": 0}, {"order": "spins opposed in 2/3 of the V–V pairs at 6.48 Å and 1/3 at 7.32 Å", "energy_meV_per_magnetic_atom": 2.7}]}, "structure": {"cell": {"a": 6.476, "c": 18.942}, "sites": [["Zr", "3a", 0, 0, 0], ["Zr", "6c", 0, 0, 0.3304], ["V", "3b", 0, 0, 0.5], ["Se", "18f", 0.0017, 0.3382, 0.2465]], "relaxed_in": "r²SCAN", "starting_structure": "a guess, made by putting other elements into another crystal's structure, and relaxing or resizing it with learned potentials"}, "ground_state": {"method": "r²SCAN", "program": "dft", "energy_above_hull_meV_per_atom": 0}, "notes_on_the_results": {"notes": ["By their coarse meshes of k-points, the list's energies can be several meV off.", "Spins are parallel out to 6.48 Å, and opposed in all of the V–V pairs at 7.34 Å and in all at 9.79 Å. The spins form alternating (001) layers, 6.3 Å apart. With its spins parallel, the net moment is 2.39 μB per formula unit, which counts the spin outside the spheres too.", "This is the lowest state found from seven collinear starts. The list's distances and energies, per V, are from rougher runs with fewer k-points, on the structure relaxed from parallel spins. With the two compared states relaxed and with the full k-points, this state lies 14.3 meV per V below parallel spins. The list leaves out the state without moments, which lies at +1265."]}}